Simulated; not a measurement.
{"series": "Interstitials at the intrinsic stacking fault on (1 1 1) in fcc Ru", "what_changes": "the guest", "about": "These values are gathered from the members' own records, and the series may have further members that aren't given here. A pair of members is compared in the methods that have both. The methods disagree on it if two put it in opposite orders, each by more than any stated margin, and it's otherwise too close to tell if one is within that margin. Signs are counted likewise. A percentage is null where the mean size is within the margin. Agreement between methods doesn't show that they're right.", "quantities": [{"quantity": "the segregation energy on the lowest site found in the fault's own layers, in eV", "methods_and_checks": ["Each energy is against a site far from the fault, and is negative where the fault binds the guest. r²SCAN relaxed a member in VASP 6.6.1, with plane waves and PAW, and any other functional is a single point on that structure, scaled to its own volume but for HSE06 and TASK. These segregation energies haven't been checked against measurements. Any checks and tests that are quoted were made in another program, our DFT code, on like cells. On six nonmagnetic solutes in metals, the two programs' segregation energies differed on average by 0.005 eV (6%) in r²SCAN, and 0.006 (9%) in PBEsol and RPBE."], "members": [{"member": "interstitial H", "r2SCAN": 0.147, "PBEsol": 0.148, "RPBE": 0.134}, {"member": "interstitial B", "r2SCAN": 0.931, "PBEsol": 0.912, "RPBE": 0.852}, {"member": "interstitial C", "r2SCAN": 1.021, "PBEsol": 0.999, "RPBE": 0.926}, {"member": "interstitial N", "r2SCAN": 1.05, "PBEsol": 1.029, "RPBE": 0.952}, {"member": "interstitial O", "r2SCAN": 0.438, "PBEsol": 0.492, "RPBE": 0.35}, {"member": "interstitial F", "r2SCAN": 0.264, "PBEsol": 0.247, "RPBE": 0.237}], "agreement": {"margin": 0.01, "all methods": {"on_each_member's_sign": {"agree": 6, "disagree": 0}, "on_each_pair's_order": {"agree": 15, "disagree": 0}}, "PBEsol against r2SCAN": {"on_each_member's_sign": {"agree": 6, "disagree": 0}, "on_each_pair's_order": {"agree": 15, "disagree": 0}, "mean_difference": -0.004, "mean_absolute_difference_as_percent_of_the_mean_size": 3.5, "mean_absolute_difference_in_changes_between_members_as_percent_of_their_mean_size": 6.2}, "RPBE against r2SCAN": {"on_each_member's_sign": {"agree": 6, "disagree": 0}, "on_each_pair's_order": {"agree": 15, "disagree": 0}, "mean_difference": -0.0667, "mean_absolute_difference_as_percent_of_the_mean_size": 10.4, "mean_absolute_difference_in_changes_between_members_as_percent_of_their_mean_size": 8.8}}}]}